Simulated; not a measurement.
{"formula": "V7Ru5", "space_group": "Cmmm", "property": "Bader charges", "method": {"name": "r²SCAN, with Bader's analysis of the density", "program": "our DFT code", "known_error": "In our tests on over 100 crystals, our DFT code's and VASP's mean charges of an element differed by 0.01 e in the median, and by about 0.3 e at most, in perchlorates, where our DFT code's match a calculation with all the electrons."}, "notes": ["Sites are numbered by element in the order of the structure's list, and are given only where an element's atoms differ by 0.05 e or more.", "A Bader charge is not an oxidation state: in a salt it's usually smaller, and in an alloy it also counts how the atoms share the space.", "Our own script averages the atoms' charges, and gives any maximum of the density on a bond between two like atoms of a non-metal or metalloid to those atoms.", "Electrons between the atoms, as in an electride, count as an atom's unless the density has a maximum there."], "caution": "The crystal's structure or ground state is in some doubt; see the notes after the results.", "values": {"mean_charges_e": {"V": 0.89, "Ru": -1.24}, "charges_of_unlike_sites_e": {"V1": 0.41, "V2": 0.91, "V3": 1.0, "Ru1": -1.33, "Ru2": -1.35, "Ru3": -1.08}, "mean_basin_volumes_Å3": {"V": 10.0, "Ru": 17.9}}, "structure": {"cell": {"a": 4.217, "b": 12.672, "c": 5.969}, "sites": [["V", "2a", 0, 0, 0], ["V", "4l", 0, 0.5, 0.2454], ["V", "8n", 0, 0.1631, 0.2463], ["Ru", "2d", 0, 0, 0.5], ["Ru", "4i", 0, 0.3321, 0], ["Ru", "4j", 0, 0.3321, 0.5]], "relaxed_in": "r²SCAN", "starting_structure": "a guess, made by putting other elements into another crystal's structure, and relaxing or resizing it with learned potentials"}, "ground_state": {"method": "r²SCAN", "program": "our DFT code", "energy_above_hull_meV_per_atom": 5, "magnetic_order": "ferrimagnetic"}, "notes_on_the_results": {"notes": ["The remaining notes are on the crystal's structure and ground state.", "DFT often gives a metal weak moments that the real one lacks, so this one's may not be real."]}, "run_times": {"this_property": ["Our DFT code, r²SCAN single point with Bader charges (12 atoms, 540 k-points, spin-polarised): 45 s on 16 vCPUs (AMD EPYC)."]}}